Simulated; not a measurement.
{"formula": "La2RuRh3Si4", "space_group": "P-4m2", "property": "plasma frequency and Fermi velocity", "method": {"name": "r²SCAN", "program": "The DFT code and BoltzTraP2 26.3.1", "known_error": "In our tests on 28 metals, its plasma frequencies missed the measured ones by 13% in the median and were mostly too high, most of all in the magnets Fe and FeSn, at 1.7 and 2.6 times the measured."}, "notes": ["BoltzTraP2 interpolated the bands from 1887 irreducible k-points. The sums over the Fermi surface are at 300 K, without spin–orbit coupling. The plasma frequency is Drude's, unscreened. All electrons are taken to have one mean free path λ, which isn't calculated. Correlations that make electrons heavier are left out."], "structure": {"cell": {"a": 4.151, "c": 10.26}, "sites": [["La", "2g", 0, 0.5, 0.2472], ["Ru", "1a", 0, 0, 0], ["Rh", "1b", 0.5, 0.5, 0], ["Rh", "1c", 0.5, 0.5, 0.5], ["Rh", "1d", 0, 0, 0.5], ["Si", "2g", 0, 0.5, 0.6196], ["Si", "2g", 0, 0.5, 0.8858]], "relaxed_in": "r²SCAN", "starting_structure": "a guess, made by putting other elements into another crystal's structure, and relaxing or resizing it with learned potentials"}, "values": {"plasma_frequency_eV": 3.56, "rms_fermi_velocity_1e5_m_per_s": 4.73, "resistivity_times_mean_free_path_1e-16_ohm_m2": 19.1, "lowest_plasma_frequency_eV": 3.09, "highest_plasma_frequency_eV": 4.35, "resistivity_times_mean_free_path_along_best_axis_1e-16_ohm_m2": 14.4, "resistivity_times_mean_free_path_along_worst_axis_1e-16_ohm_m2": 22.9}, "ground_state": {"method": "r²SCAN", "program": "dft", "energy_above_hull_meV_per_atom": 0, "magnetic_order": "none"}, "notes_on_the_results": {"notes": ["The plasma frequency is 3.09 eV in the ab plane and 4.35 along c, with a root mean square of 3.56. On their own k-mesh, these sums have 0.38 states per eV and atom at the Fermi level.", "The resistivity times λ is 22.9 × 10⁻¹⁶ Ω m² in the ab plane and 14.4 along c, with a harmonic mean of 19.1."]}, "run_times": {"this_property": ["r²SCAN single point with band energies (10 atoms, 256 k-points, bands at 50 k-points): 27 s on 4 vCPUs (AMD EPYC).", "r²SCAN single point with band energies, 9 runs (10 atoms, 256 k-points): from 14 s (bands at 126 k-points) to 42 s (bands at 943 k-points) on 16 vCPUs (AMD EPYC), summing to 4.1 min.", "BoltzTraP2, band interpolation and Boltzmann transport, 5 runs (10 atoms, 7 bands): from 4 s (50 irreducible k-points) to 34 s (1,887 irreducible k-points) on 4 vCPUs (AMD EPYC), summing to 56 s.", "Together these used 71 vCPU-minutes."]}}